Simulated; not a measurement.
{"formula": "Ba2Cu2PaSe5", "space_group": "C2/m", "property": "Bader charges", "method": {"name": "r²SCAN+rVV10, with Bader's analysis of the density", "program": "our DFT code", "known_error": "In our tests on over 100 crystals, our DFT code's and VASP's mean charges of an element differed by 0.01 e in the median, and by about 0.3 e at most, in perchlorates, where our DFT code's match a calculation with all the electrons."}, "notes": ["Sites are numbered by element in the order of the structure's list, and are given only where an element's atoms differ by 0.05 e or more.", "A Bader charge is not an oxidation state: in a salt it's usually smaller, and in an alloy it also counts how the atoms share the space.", "Our own script averages the atoms' charges, and gives any maximum of the density on a bond between two like atoms of a non-metal or metalloid to those atoms.", "The values leave out spin–orbit coupling.", "The remaining notes are on the crystal's structure and ground state.", "Few compounds of Pa have been made, so a missing competing phase is likelier than usual.", "A partly filled 5f shell has several states in r²SCAN, and a calculation can end in one that is up to 0.1 eV per atom above the lowest, with another gap and another ranking of the magnetic orders.", "r²SCAN puts the filled 5f levels of protactinium too high and the empty ones too low, so the real gap may be much wider than r²SCAN's.", "The ground state's band edges weren't searched for again with spin–orbit coupling, so its gap with that may be too wide. The ground state's two gaps alone don't show whether spin–orbit coupling has inverted the bands.", "With spin–orbit coupling a gap in r²SCAN+rVV10 is usually too narrow, unless the bands are inverted, so it needn't be nearer the real one than the gap without.", "r²SCAN+rVV10 can choose the wrong magnetic order, or give one to a crystal that really has none."], "caution": "The crystal's structure or ground state is in some doubt; see the notes after the results.", "structure": {"cell": {"a": 14.04, "b": 4.24, "c": 9.694, "beta": 115.74}, "sites": [["Ba", "4i", 0.1753, 0, 0.6953], ["Cu", "4i", 0.4482, 0, 0.7092], ["Pa", "2a", 0, 0, 0], ["Se", "2d", 0, 0.5, 0.5], ["Se", "4i", 0.1478, 0, 0.3131], ["Se", "4i", 0.382, 0, 0.0624]], "relaxed_in": "r²SCAN+rVV10", "starting_structure": "a guess, made by putting other elements into another crystal's structure, and relaxing or resizing it with learned potentials"}, "values": {"mean_charges_e": {"Ba": 1.44, "Cu": 0.33, "Pa": 2.04, "Se": -1.12}, "charges_of_unlike_sites_e": {"Se1": -1.17, "Se2": -1.07, "Se3": -1.14}, "mean_basin_volumes_Å3": {"Ba": 26.6, "Cu": 14.5, "Pa": 21.0, "Se": 31.3}}, "ground_state": {"method": "r²SCAN+rVV10", "program": "our DFT code", "energy_above_hull_meV_per_atom": 0, "magnetic_order": "antiferromagnetic"}, "notes_on_the_results": {"notes": ["The remaining notes are on the crystal's structure and ground state.", "The ground state's moments on protactinium are the spins alone, without the orbital moments that spin–orbit coupling brings. The real moments on protactinium, and their order, may be quite different, or they may vanish.", "Against the structure on which the magnetic orders were first compared, the lowest one's relaxation strains the crystal by up to 1.5% and shifts atoms by up to 0.06 Å."]}, "run_times": {"this_property": ["Our DFT code, r²SCAN+rVV10 single point with Bader charges (20 atoms, 240 k-points, spin-polarised): 19 min on 32 vCPUs (Intel Xeon)."]}}